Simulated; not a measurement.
{"material": "amorphous Ge₃₈As₁₀Si₁₀Se₄₂", "family": "chalcogenide glasses", "design": {"Ge": 38, "As": 10, "Sb": 0, "Si": 10, "Ga": 0, "chalcogens": {"Se": 100}}, "nominal_atomic_percent": {"Ge": 38, "As": 10, "Si": 10, "Se": 42.0}, "method": "One small cell of this glass, which a learned potential quenched from the melt. r²SCAN-D3 in the DFT code relaxed the atoms without spin, in a cell whose volume the potential had set, and HSE06 was run on the result. A gap lies between a cell's highest filled and lowest empty levels at Γ. The gap without tail states leaves about four orbitals per hundred atoms out of each band. The formation energy is from the elements' crystals, with no correction. The quench is many orders of magnitude faster than any real melt's, and the glass has no hydrogen or pores, so a deposited film may be denser or lighter. This composition may crystallise or unmix when it is really melted. In tests r²SCAN-D3 lowered the potential's resting cells by 20 to 75 meV/atom, so the potential's structures are approximate.", "check_against_measurements": "None of these values has been checked against measurements.", "atoms_in_the_cell": {"As": 8, "Ge": 31, "Se": 34, "Si": 8}, "shows_crystalline_order": false, "formation_energy_ev_per_atom": -0.131, "r2scan_gap_ev": 0.998, "r2scan_gap_without_tail_states_ev": 1.653, "hse06_gap_ev": 1.327, "hse06_gap_without_tail_states_ev": 2.036, "relaxation": {"converged": true, "steps": 27, "energy_change_ev": -3.163, "largest_force_left_ev_per_angstrom": 0.025}, "structure_from_the_learned_potential": {"cubic_cell_side_angstrom": 12.983, "positions_angstrom": {"As": [[5.832, 12.693, 3.998], [10.26, 8.663, 4.518], [3.476, 1.788, 3.747], [8.18, 12.174, 3.536], [6.616, 9.853, 6.52], [9.202, 6.469, 4.657], [3.823, 2.534, 6.046], [0.389, 10.773, 9.23]], "Ge": [[7.208, 6.303, 2.96], [11.415, 8.479, 10.926], [10.998, 7.238, 0.207], [8.356, 3.974, 7.538], [2.733, 11.625, 6.527], [10.402, 3.114, 8.674], [9.55, 11.342, 9.097], [11.553, 4.984, 4.733], [8.076, 6.316, 6.874], [2.813, 11.166, 9.053], [11.368, 8.714, 2.24], [9.581, 1.018, 4.823], [2.56, 9.553, 1.112], [12.324, 11.137, 7.023], [4.751, 10.878, 5.272], [0.103, 1.74, 5.969], [7.846, 11.785, 0.871], [12.415, 6.2, 8.806], [8.096, 9.882, 4.456], [12.714, 1.419, 3.523], [10.646, 0.646, 8.911], [5.993, 7.565, 7.38], [11.24, 0.319, 6.589], [6.502, 8.738, 2.947], [5.831, 1.046, 6.108], [2.39, 0.494, 12.689], [12.925, 0.124, 9.779], [5.54, 8.245, 9.711], [7.126, 11.257, 8.522], [3.859, 4.15, 0.813], [5.027, 3.495, 2.842]], "Se": [[7.771, 2.504, 5.685], [10.719, 2.883, 3.494], [12.715, 5.551, 0.406], [0.842, 8.408, 2.783], [0.885, 10.689, 5.288], [1.587, 5.375, 9.671], [6.478, 4.011, 8.985], [1.745, 2.907, 0.678], [3.923, 6.495, 6.818], [9.14, 5.671, 0.544], [11.168, 11.093, 1.769], [0.59, 9.55, 12.276], [8.939, 7.036, 9.084], [12.2, 3.869, 7.06], [1.999, 1.336, 9.196], [6.014, 0.376, 8.405], [12.769, 0.38, 12.233], [5.453, 5.304, 4.302], [1.467, 5.082, 3.798], [4.232, 9.128, 3.71], [6.696, 9.594, 0.771], [5.698, 12.956, 0.229], [6.045, 6.73, 11.472], [3.132, 8.604, 9.889], [11.109, 4.096, 10.786], [10.432, 9.729, 7.48], [5.079, 3.356, 11.914], [3.271, 6.473, 0.697], [8.534, 2.059, 11.872], [0.568, 7.681, 7.166], [10.014, 10.467, 11.265], [1.835, 11.989, 1.765], [7.173, 2.72, 2.166], [6.232, 10.359, 10.52]], "Si": [[7.58, 5.562, 10.267], [2.191, 1.008, 6.906], [9.004, 4.316, 11.679], [0.006, 11.398, 0.466], [1.288, 6.351, 1.84], [6.57, 2.052, 0.071], [2.359, 7.04, 8.374], [1.537, 2.938, 2.992]]}}, "structure_relaxed_by_dft": {"cubic_cell_side_angstrom": 12.983, "positions_angstrom": {"As": [[5.626, 12.665, 4.195], [10.206, 8.753, 4.569], [3.435, 1.841, 3.78], [7.959, 12.098, 3.823], [6.593, 9.768, 6.605], [9.263, 6.478, 4.722], [3.685, 2.47, 6.177], [0.226, 10.743, 9.273]], "Ge": [[7.229, 6.081, 3.043], [11.228, 9.02, 10.069], [10.85, 7.412, 12.779], [8.174, 3.854, 7.679], [2.682, 11.266, 6.843], [10.648, 3.479, 8.502], [9.393, 11.683, 9.093], [12.148, 5.269, 4.752], [7.981, 6.172, 6.78], [2.756, 10.975, 9.405], [11.115, 8.745, 2.116], [9.615, 1.019, 4.552], [2.414, 9.673, 1.062], [12.243, 11.177, 7.011], [4.669, 10.746, 5.387], [0.196, 1.43, 5.601], [7.936, 11.925, 1.193], [0.382, 4.41, 8.674], [7.981, 9.773, 4.478], [12.537, 1.592, 3.15], [10.576, 0.9, 8.784], [5.831, 7.481, 7.389], [11.178, 0.354, 6.496], [6.501, 8.527, 2.983], [5.724, 1.068, 6.204], [2.546, 0.523, 12.718], [12.688, 0.07, 9.813], [5.446, 8.21, 9.772], [6.985, 11.325, 8.523], [4.001, 4.269, 0.911], [5.022, 3.544, 3.059]], "Se": [[7.735, 2.366, 5.757], [11.07, 3.535, 3.468], [12.78, 5.851, 0.022], [0.758, 8.447, 2.699], [0.875, 10.317, 5.507], [2.818, 4.726, 9.321], [6.055, 4.298, 8.849], [1.962, 2.979, 0.629], [3.563, 7.369, 6.599], [9.101, 5.724, 0.523], [11.153, 11.205, 1.954], [0.556, 9.859, 12.294], [8.881, 6.875, 8.951], [0.625, 3.755, 6.216], [1.717, 1.276, 9.105], [5.645, 0.305, 8.447], [12.752, 0.584, 12.271], [5.357, 5.297, 4.551], [1.588, 5.242, 3.484], [4.224, 9.19, 3.632], [7.353, 9.532, 0.998], [5.607, 12.949, 0.472], [6.225, 6.876, 11.55], [3.016, 8.413, 10.078], [10.966, 4.147, 10.809], [10.263, 9.828, 7.638], [5.23, 3.444, 12.063], [3.381, 6.579, 0.595], [8.515, 2.056, 12.09], [0.234, 6.894, 8.028], [9.793, 10.696, 11.198], [1.816, 12.117, 1.797], [7.166, 2.766, 2.349], [6.106, 10.371, 10.501]], "Si": [[7.463, 5.494, 10.234], [2.157, 0.702, 6.833], [8.91, 4.321, 11.72], [12.883, 11.605, 0.53], [1.275, 6.497, 1.55], [6.549, 2.009, 0.277], [2.427, 6.783, 8.488], [1.506, 2.957, 2.936]]}}, "run_times": ["a learned potential's quench at 0.5 K/ps in LAMMPS, 4 melts to a run, 4 runs (400 atoms): 5,309 to 6,534 s each on 4 vCPUs (AMD EPYC, Intel Xeon).", "a learned potential's quench of 6 small cells in LAMMPS (79 atoms): 223 s on 4 vCPUs (AMD EPYC).", "r²SCAN-D3 relaxation, 6 runs (79 to 81 atoms): 103 to 330 s each on 16 vCPUs (AMD EPYC, Intel Xeon).", "r²SCAN-D3 single point, 6 runs (79 to 81 atoms): 8 to 19 s each on 16 vCPUs (AMD EPYC).", "HSE06 single point, 6 runs (79 to 81 atoms): 22 to 61 s each on 16 vCPUs (AMD EPYC, Intel Xeon)."]}